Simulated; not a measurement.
{"formula": "ScTi2Sb", "space_group": "Cmcm", "property": "plasma frequency and Fermi velocity", "method": {"name": "r²SCAN", "program": "The DFT code and BoltzTraP2 26.3.1", "known_error": "In our tests on 28 metals, its plasma frequencies missed the measured ones by 13% in the median and were mostly too high, most of all in the magnets Fe and FeSn, at 1.7 and 2.6 times the measured."}, "notes": ["BoltzTraP2 interpolated the bands from 239 irreducible k-points. The sums over the Fermi surface are at 300 K, without spin–orbit coupling. The plasma frequency is Drude's, unscreened. All electrons are taken to have one mean free path λ, which isn't calculated. Correlations that make electrons heavier are left out.", "These are the figures of the magnetic order that is given, and can change much with that order."], "caution": "The crystal's structure or ground state is in some doubt; see the notes after the results.", "structure": {"cell": {"a": 4.032, "b": 19.91, "c": 4.028}, "sites": [["Sc", "4c", 0, 0.1926, 0.25], ["Ti", "4c", 0, 0.5517, 0.25], ["Ti", "4c", 0, 0.9476, 0.25], ["Sb", "4c", 0, 0.3402, 0.25]], "relaxed_in": "r²SCAN", "starting_structure": "a guess, made by putting other elements into another crystal's structure, and relaxing or resizing it with learned potentials"}, "values": {"plasma_frequency_eV": 2.38, "rms_fermi_velocity_1e5_m_per_s": 2.2, "resistivity_times_mean_free_path_1e-16_ohm_m2": 20.8, "lowest_plasma_frequency_eV": 2.1, "highest_plasma_frequency_eV": 2.64, "resistivity_times_mean_free_path_along_best_axis_1e-16_ohm_m2": 16.7, "resistivity_times_mean_free_path_along_worst_axis_1e-16_ohm_m2": 30.2}, "ground_state": {"method": "r²SCAN", "program": "dft", "energy_above_hull_meV_per_atom": 0, "magnetic_order": "antiferromagnetic", "kind_of_order_is_decided_in_this_method": false}, "notes_on_the_results": {"notes": ["The plasma frequency is 2.64 eV along c, 2.38 along a and 2.10 along b, with a root mean square of 2.38. On their own k-mesh, these sums have 0.91 states per eV and atom at the Fermi level.", "The resistivity times λ is 16.7 × 10⁻¹⁶ Ω m² along c, 19.5 along a and 30.2 along b, with a harmonic mean of 20.8.", "The remaining notes are on the crystal's structure and ground state.", "The magnetic order is undecided, since the lowest states are too close to rank with confidence. DFT often gives a metal weak moments that the real one lacks, so this one's may not be real."]}, "run_times": {"this_property": ["r²SCAN single point with band energies, 3 runs (8 atoms, 560 k-points, spin-polarised): from 30 s (bands at 96 k-points) to 50 s (bands at 320 k-points) on 16 vCPUs (AMD EPYC), summing to 2.0 min.", "BoltzTraP2, band interpolation and Boltzmann transport, 2 runs (8 atoms, 10 bands): 4 s (96 irreducible k-points) and 4 s (239 irreducible k-points) on 4 vCPUs (AMD EPYC).", "Together these used 33 vCPU-minutes."]}}